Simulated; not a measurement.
{"series": "Thermal ALD on Al₃Ti(110) with AlI3 and then H2", "what_changes": "the metal's precursor", "about": "These values are gathered from the members' own records, and the series may have further members that aren't given here. A pair of members is compared in the methods that have both. The methods disagree on it if two put it in opposite orders, each by more than any stated margin, and it's otherwise too close to tell if one is within that margin. Signs are counted likewise. A percentage is null where the mean size is within the margin. Agreement between methods doesn't show that they're right.", "quantities": [{"quantity": "the lowest temperature at which the precursor by itself goes on depositing its metal, or a carbide, nitride, oxide or phosphide of it, in K", "methods_and_checks": ["Our own mean-field simulations of thermal ALD on one face of the film, every 25 °C from 50 to 650 °C, with rate constants from plane-wave DFT: rev-vdW-DF2's structures and vibrations, and each functional's single points. Doses are 10 Pa of the precursor for 2 s and 100 Pa of each co-reactant for 10 s. optB88-vdW is close kin to rev-vdW-DF2, and RPBE has no dispersion, which can give a molecule a false barrier to landing. The model has only the film's own surface and buries free carbon only where a quantity says so, so it can miss the decomposition that ends a real window. It assumes that by-products never return, so that an uphill cycle can run, that a dose of Si or B limits itself, and that just one layer of a compound film can react in a cycle, and mixes freely. It also assumes that H and a co-reactant's own species don't crowd the precursor's, though in DFT's layers they do. Many windows rest on that, so a note gives rev-vdW-DF2's value with shared crowding where it differs. Each cycle has its own list of steps, whose choice can change a carbon-bearing precursor's growth hundreds of times, and decide whether there is any. A full layer can jam, since a step's products need their whole size in it, which can give a false lack of growth. Growth can be very sensitive to those sizes: making one residue 7% smaller cut one cycle's a hundredfold, and giving fragments that differ only in H their own sizes, in place of one, moved some onsets by over 200 K, in several functionals alike. Growth counts as the film's where it's near its composition, the precursor doesn't go on depositing with its residues, and no one foreign solid stays favoured, with over one atom a nm² of its foreign elements on the face, through all the doses (in unlimited growth, the precursor's) of the last cycle, or of most of the last ones where they swing. One usually is after some dose, so a real film may be impure. Growth doesn't count as self-limited where a longer dose of the precursor, or of a co-reactant with Al or Zn, was found to raise the deposit steeply, to several layers. All four functionals put every checked deposition from a halide, a carbonyl or RuO4 too far uphill, by about half of its enthalpy's mean size, so a lack of growth, or etching, may be false even where they agree. This model missed our pass mark against published processes (70% of each outcome right, and temperatures within 50 K, better than guessing their median and 75% in order). So did an earlier version, whose cases guided its changes. It ran at its own doses, on flat faces, and is fitted to no case, but wasn't built blind to any. Growth counted, self-limited or not, at any temperature that the paper tried, unless one foreign solid stayed favoured. The figures are rev-vdW-DF2's. Its new cases are too few for a pass. Of 6 processes that grew the metal, it grew it in 3, but all of those are just old cases with one more dose. In 6 that grew an oxide or a nitride, it grew no metal, but nothing else either. For 7 precursors, its temperatures of decomposition were a mean 219 K from the published ones (42% of the absolute temperature; +162 K with its sign), or 120 K (23%; +40 K) if their carbon can become graphite, against 85 K for guessing their median. Many of the published ones are only upper bounds, and one is disputed. On the old cases, which are no test of the changes, it grew the metal in 19 of the 24 that did (RPBE in 4, and rev-vdW-DF2 in 2 if every adsorbate crowds every other), and wrongly in 3 of the 11 that didn't. It was off by 78 K (16%; +58 K) in 18 lowest reported temperatures of growth, against 47 K for guessing, and by 267 K (50%; +255 K) in 8 of decomposition, or 126 K (24%; +37 K) with graphite, against 86 K. Temperatures outside 50 to 650 °C count as those ends, and without graphite 9 of the 15 precursors didn't decompose below 650 °C. Most of the processes that grew the metal burn the ligands of Ru, Rh or Ir, and none confirms the model's growth from a chloride, or of a silicide or an aluminide. The model also missed our pass mark on published processes for Co, Cu, Ni, Pt, W and four nitrides, with no silicide or aluminide among them. They were listed beforehand, but the model was then changed after runs on closely related cycles, and a few weren't calculated. In rev-vdW-DF2 it grew the metal in 13 of 15 that did (7 if every adsorbate crowds every other, and 4 in RPBE), though two of those were only a Cu precursor's own decomposition. The count stayed at 13 until more of nitrogen's steps were added, which made it 14, but that came after these results had been seen, so the gain is no test. It grew the metal in just 2 of 12 more that had been set aside as poorer tests. It grew a conducting nitride in 2 of 10 that did, and only from 450 °C. Of 28 that gave an oxide, another nitride or nothing, it wrongly grew the conductor in 11 (4 with that crowding), and nothing in 14. With O₂ or O₃ as the only co-reactant, all 12 processes of Co, Cu, Ni and W really gave oxides, but it gave the metal in 7. It was off by a mean 122 K (23% of the absolute temperature; +89 K with its sign) in 11 lowest reported temperatures of growth, most of all on the nitrides, against 79 K for guessing their median. In 11 temperatures of decomposition, many only bounds and none on Cu or Ni, it was off by 264 K (51%; +264 K), or 135 K (26%; +84 K) with graphite, against 66 K. Those figures count as 650 °C the 2 that didn't grow below that, and the 7 that didn't decompose (1 with graphite)."], "members": [{"member": "Ti(C6H6)2", "note": "No temperature can be given in rev-vdW-DF2, r²SCAN+rVV10, optB88-vdW and RPBE. The precursor's carbon has no sink in the model's main runs, so any that stays shuts the face, and limits the growth by assumption. A lack of deposition by the precursor alone, or a window's upper end, is therefore no sign that it's stable. Only bare C atoms and chains become graphite, so any other fragments can jam the face, and delay that by over 100 K."}, {"member": "Ti(CH3)2Cp2", "note": "No temperature can be given in rev-vdW-DF2, r²SCAN+rVV10, optB88-vdW and RPBE. The precursor's carbon has no sink in the model's main runs, so any that stays shuts the face, and limits the growth by assumption. A lack of deposition by the precursor alone, or a window's upper end, is therefore no sign that it's stable. In the other limit, if its carbon can also become graphite with no barrier, which may be too easy, the precursor alone first goes on depositing at 400 °C in rev-vdW-DF2. Only bare C atoms and chains become graphite, so any other fragments can jam the face, and delay that by over 100 K."}, {"member": "Ti(CH3)Cl3", "note": "With shared crowding, 448 K. Any metal from the precursor by itself grows at this compound face's rates, though it would soon cover the face, so such growth may be false. The precursor's carbon has no sink in the model's main runs, so any that stays shuts the face, and limits the growth by assumption. A lack of deposition by the precursor alone, or a window's upper end, is therefore no sign that it's stable. In the other limit, if its carbon can also become graphite with no barrier, which may be too easy, the precursor alone first goes on depositing at 125 °C in rev-vdW-DF2. Only bare C atoms and chains become graphite, so any other fragments can jam the face, and delay that by over 100 K. TiCl3 leaves as fast as its vapour pressure in the model allows at 200 to 225 °C in r²SCAN+rVV10; 225 °C in optB88-vdW. That rate is an upper bound, and the pressure can be several powers of ten off, so any etching, onset or end of growth there is unsure. Near or below the simulated amounts of C*, DFT's layers rebuild the face or react, so their saturation is unsure, and a real face may go on reacting.", "rev-vdW-DF2": 473.0, "r²SCAN+rVV10": 498.0, "RPBE": 423.0}, {"member": "Ti(CH3CH(CH3)O)4", "note": "No temperature can be given in rev-vdW-DF2, r²SCAN+rVV10, optB88-vdW and RPBE. The precursor's carbon has no sink in the model's main runs, so any that stays shuts the face, and limits the growth by assumption. A lack of deposition by the precursor alone, or a window's upper end, is therefore no sign that it's stable. In the other limit, if its carbon can also become graphite with no barrier, which may be too easy, the precursor alone still stops up to 650 °C in rev-vdW-DF2. Other residues, or fragments that don't reach bare C, can still shut the face, so that is no sign of stability either. Near or below the simulated amounts of O*, DFT's layers rebuild the face or react, so their saturation is unsure, and a real face may go on reacting."}, {"member": "Ti(N(CH3)2)2Cl2", "note": "No temperature can be given in RPBE. Any metal from the precursor by itself grows at this compound face's rates, though it would soon cover the face, so such growth may be false. The precursor's carbon has no sink in the model's main runs, so any that stays shuts the face, and limits the growth by assumption. A lack of deposition by the precursor alone, or a window's upper end, is therefore no sign that it's stable. In the other limit, if its carbon can also become graphite with no barrier, which may be too easy, the precursor alone first goes on depositing at 300 °C in rev-vdW-DF2. Only bare C atoms and chains become graphite, so any other fragments can jam the face, and delay that by over 100 K. Near or below the simulated amounts of C* and N*, DFT's layers rebuild the face or react, so their saturation is unsure, and a real face may go on reacting.", "rev-vdW-DF2": 598.0}, {"member": "Ti(N(CH3)2)3Cp", "note": "No temperature can be given in rev-vdW-DF2, r²SCAN+rVV10, optB88-vdW and RPBE. The precursor's carbon has no sink in the model's main runs, so any that stays shuts the face, and limits the growth by assumption. A lack of deposition by the precursor alone, or a window's upper end, is therefore no sign that it's stable. In the other limit, if its carbon can also become graphite with no barrier, which may be too easy, the precursor alone still stops up to 650 °C in rev-vdW-DF2. Other residues, or fragments that don't reach bare C, can still shut the face, so that is no sign of stability either."}, {"member": "Ti(N(CH3)2)4", "note": "No temperature can be given in rev-vdW-DF2, r²SCAN+rVV10, optB88-vdW and RPBE. The precursor's carbon has no sink in the model's main runs, so any that stays shuts the face, and limits the growth by assumption. A lack of deposition by the precursor alone, or a window's upper end, is therefore no sign that it's stable. Only bare C atoms and chains become graphite, so any other fragments can jam the face, and delay that by over 100 K. Near or below the simulated amounts of C* and N*, DFT's layers rebuild the face or react, so their saturation is unsure, and a real face may go on reacting."}, {"member": "TiBr4", "note": "TiBr3 leaves as fast as its vapour pressure in the model allows at 200 °C in r²SCAN+rVV10; 200 to 225 °C in optB88-vdW. That rate is an upper bound, and the pressure can be several powers of ten off, so any etching, onset or end of growth there is unsure."}, {"member": "TiCl4", "note": "TiCl3 leaves as fast as its vapour pressure in the model allows at 175 to 200 °C in rev-vdW-DF2; 200 °C in r²SCAN+rVV10; 225 °C in optB88-vdW. That rate is an upper bound, and the pressure can be several powers of ten off, so any etching, onset or end of growth there is unsure."}, {"member": "TiCpCl3", "note": "No temperature can be given in rev-vdW-DF2, r²SCAN+rVV10, optB88-vdW and RPBE. The precursor's carbon has no sink in the model's main runs, so any that stays shuts the face, and limits the growth by assumption. A lack of deposition by the precursor alone, or a window's upper end, is therefore no sign that it's stable. In the other limit, if its carbon can also become graphite with no barrier, which may be too easy, the precursor alone first goes on depositing at 350 °C in rev-vdW-DF2. Only bare C atoms and chains become graphite, so any other fragments can jam the face, and delay that by over 100 K."}, {"member": "TiF4", "note": "That rate is an upper bound, and the pressure can be several powers of ten off, so any etching, onset or end of growth there is unsure."}, {"member": "TiI4", "note": "TiI3 (which is assumed to be as volatile as TiBr3) leaves as fast as its vapour pressure in the model allows at 200 °C in r²SCAN+rVV10; 200 to 225 °C in optB88-vdW. That rate is an upper bound, and the pressure can be several powers of ten off, so any etching, onset or end of growth there is unsure."}]}, {"quantity": "the lowest temperature at which one dose of the precursor by itself leaves a C atom a nm² in broken ligands, in K", "methods_and_checks": ["Our own mean-field simulations of thermal ALD on one face of the film, every 25 °C from 50 to 650 °C, with rate constants from plane-wave DFT: rev-vdW-DF2's structures and vibrations, and each functional's single points. Doses are 10 Pa of the precursor for 2 s and 100 Pa of each co-reactant for 10 s. optB88-vdW is close kin to rev-vdW-DF2, and RPBE has no dispersion, which can give a molecule a false barrier to landing. The model has only the film's own surface and buries free carbon only where a quantity says so, so it can miss the decomposition that ends a real window. It assumes that by-products never return, so that an uphill cycle can run, that a dose of Si or B limits itself, and that just one layer of a compound film can react in a cycle, and mixes freely. It also assumes that H and a co-reactant's own species don't crowd the precursor's, though in DFT's layers they do. Many windows rest on that, so a note gives rev-vdW-DF2's value with shared crowding where it differs. Each cycle has its own list of steps, whose choice can change a carbon-bearing precursor's growth hundreds of times, and decide whether there is any. A full layer can jam, since a step's products need their whole size in it, which can give a false lack of growth. Growth can be very sensitive to those sizes: making one residue 7% smaller cut one cycle's a hundredfold, and giving fragments that differ only in H their own sizes, in place of one, moved some onsets by over 200 K, in several functionals alike. Growth counts as the film's where it's near its composition, the precursor doesn't go on depositing with its residues, and no one foreign solid stays favoured, with over one atom a nm² of its foreign elements on the face, through all the doses (in unlimited growth, the precursor's) of the last cycle, or of most of the last ones where they swing. One usually is after some dose, so a real film may be impure. Growth doesn't count as self-limited where a longer dose of the precursor, or of a co-reactant with Al or Zn, was found to raise the deposit steeply, to several layers. All four functionals put every checked deposition from a halide, a carbonyl or RuO4 too far uphill, by about half of its enthalpy's mean size, so a lack of growth, or etching, may be false even where they agree. This model missed our pass mark against published processes (70% of each outcome right, and temperatures within 50 K, better than guessing their median and 75% in order). So did an earlier version, whose cases guided its changes. It ran at its own doses, on flat faces, and is fitted to no case, but wasn't built blind to any. Growth counted, self-limited or not, at any temperature that the paper tried, unless one foreign solid stayed favoured. The figures are rev-vdW-DF2's. Its new cases are too few for a pass. Of 6 processes that grew the metal, it grew it in 3, but all of those are just old cases with one more dose. In 6 that grew an oxide or a nitride, it grew no metal, but nothing else either. For 7 precursors, its temperatures of decomposition were a mean 219 K from the published ones (42% of the absolute temperature; +162 K with its sign), or 120 K (23%; +40 K) if their carbon can become graphite, against 85 K for guessing their median. Many of the published ones are only upper bounds, and one is disputed. On the old cases, which are no test of the changes, it grew the metal in 19 of the 24 that did (RPBE in 4, and rev-vdW-DF2 in 2 if every adsorbate crowds every other), and wrongly in 3 of the 11 that didn't. It was off by 78 K (16%; +58 K) in 18 lowest reported temperatures of growth, against 47 K for guessing, and by 267 K (50%; +255 K) in 8 of decomposition, or 126 K (24%; +37 K) with graphite, against 86 K. Temperatures outside 50 to 650 °C count as those ends, and without graphite 9 of the 15 precursors didn't decompose below 650 °C. Most of the processes that grew the metal burn the ligands of Ru, Rh or Ir, and none confirms the model's growth from a chloride, or of a silicide or an aluminide. The model also missed our pass mark on published processes for Co, Cu, Ni, Pt, W and four nitrides, with no silicide or aluminide among them. They were listed beforehand, but the model was then changed after runs on closely related cycles, and a few weren't calculated. In rev-vdW-DF2 it grew the metal in 13 of 15 that did (7 if every adsorbate crowds every other, and 4 in RPBE), though two of those were only a Cu precursor's own decomposition. The count stayed at 13 until more of nitrogen's steps were added, which made it 14, but that came after these results had been seen, so the gain is no test. It grew the metal in just 2 of 12 more that had been set aside as poorer tests. It grew a conducting nitride in 2 of 10 that did, and only from 450 °C. Of 28 that gave an oxide, another nitride or nothing, it wrongly grew the conductor in 11 (4 with that crowding), and nothing in 14. With O₂ or O₃ as the only co-reactant, all 12 processes of Co, Cu, Ni and W really gave oxides, but it gave the metal in 7. It was off by a mean 122 K (23% of the absolute temperature; +89 K with its sign) in 11 lowest reported temperatures of growth, most of all on the nitrides, against 79 K for guessing their median. In 11 temperatures of decomposition, many only bounds and none on Cu or Ni, it was off by 264 K (51%; +264 K), or 135 K (26%; +84 K) with graphite, against 66 K. Those figures count as 650 °C the 2 that didn't grow below that, and the 7 that didn't decompose (1 with graphite)."], "members": [{"member": "Ti(C6H6)2", "note": "Perhaps lower in rev-vdW-DF2, r²SCAN+rVV10 and optB88-vdW. The precursor's carbon has no sink in the model's main runs, so any that stays shuts the face, and limits the growth by assumption. A lack of deposition by the precursor alone, or a window's upper end, is therefore no sign that it's stable. Only bare C atoms and chains become graphite, so any other fragments can jam the face, and delay that by over 100 K.", "rev-vdW-DF2": 323.0, "r²SCAN+rVV10": 323.0, "optB88-vdW": 323.0}, {"member": "Ti(CH3)2Cp2", "note": "Perhaps lower in rev-vdW-DF2 and r²SCAN+rVV10. The precursor's carbon has no sink in the model's main runs, so any that stays shuts the face, and limits the growth by assumption. A lack of deposition by the precursor alone, or a window's upper end, is therefore no sign that it's stable. In the other limit, if its carbon can also become graphite with no barrier, which may be too easy, the precursor alone first goes on depositing at 400 °C in rev-vdW-DF2. Only bare C atoms and chains become graphite, so any other fragments can jam the face, and delay that by over 100 K.", "rev-vdW-DF2": 323.0, "r²SCAN+rVV10": 323.0, "optB88-vdW": 348.0}, {"member": "Ti(CH3)Cl3", "note": "Any metal from the precursor by itself grows at this compound face's rates, though it would soon cover the face, so such growth may be false. The precursor's carbon has no sink in the model's main runs, so any that stays shuts the face, and limits the growth by assumption. A lack of deposition by the precursor alone, or a window's upper end, is therefore no sign that it's stable. In the other limit, if its carbon can also become graphite with no barrier, which may be too easy, the precursor alone first goes on depositing at 125 °C in rev-vdW-DF2. Only bare C atoms and chains become graphite, so any other fragments can jam the face, and delay that by over 100 K. TiCl3 leaves as fast as its vapour pressure in the model allows at 200 to 225 °C in r²SCAN+rVV10; 225 °C in optB88-vdW. That rate is an upper bound, and the pressure can be several powers of ten off, so any etching, onset or end of growth there is unsure. Near or below the simulated amounts of C*, DFT's layers rebuild the face or react, so their saturation is unsure, and a real face may go on reacting.", "rev-vdW-DF2": 398.0, "r²SCAN+rVV10": 398.0, "optB88-vdW": 423.0}, {"member": "Ti(CH3CH(CH3)O)4", "note": "Perhaps lower in rev-vdW-DF2 and optB88-vdW. The precursor's carbon has no sink in the model's main runs, so any that stays shuts the face, and limits the growth by assumption. A lack of deposition by the precursor alone, or a window's upper end, is therefore no sign that it's stable. In the other limit, if its carbon can also become graphite with no barrier, which may be too easy, the precursor alone still stops up to 650 °C in rev-vdW-DF2. Other residues, or fragments that don't reach bare C, can still shut the face, so that is no sign of stability either. Near or below the simulated amounts of O*, DFT's layers rebuild the face or react, so their saturation is unsure, and a real face may go on reacting.", "rev-vdW-DF2": 323.0, "r²SCAN+rVV10": 348.0, "optB88-vdW": 323.0}, {"member": "Ti(N(CH3)2)2Cl2", "note": "Perhaps lower in rev-vdW-DF2, r²SCAN+rVV10 and optB88-vdW. With shared crowding, 398 K. Any metal from the precursor by itself grows at this compound face's rates, though it would soon cover the face, so such growth may be false. The precursor's carbon has no sink in the model's main runs, so any that stays shuts the face, and limits the growth by assumption. A lack of deposition by the precursor alone, or a window's upper end, is therefore no sign that it's stable. In the other limit, if its carbon can also become graphite with no barrier, which may be too easy, the precursor alone first goes on depositing at 300 °C in rev-vdW-DF2. Only bare C atoms and chains become graphite, so any other fragments can jam the face, and delay that by over 100 K. Near or below the simulated amounts of C* and N*, DFT's layers rebuild the face or react, so their saturation is unsure, and a real face may go on reacting.", "rev-vdW-DF2": 323.0, "r²SCAN+rVV10": 323.0, "optB88-vdW": 323.0}, {"member": "Ti(N(CH3)2)3Cp", "note": "The precursor's carbon has no sink in the model's main runs, so any that stays shuts the face, and limits the growth by assumption. A lack of deposition by the precursor alone, or a window's upper end, is therefore no sign that it's stable. In the other limit, if its carbon can also become graphite with no barrier, which may be too easy, the precursor alone still stops up to 650 °C in rev-vdW-DF2. Other residues, or fragments that don't reach bare C, can still shut the face, so that is no sign of stability either.", "rev-vdW-DF2": 398.0, "r²SCAN+rVV10": 423.0, "optB88-vdW": 423.0}, {"member": "Ti(N(CH3)2)4", "note": "The precursor's carbon has no sink in the model's main runs, so any that stays shuts the face, and limits the growth by assumption. A lack of deposition by the precursor alone, or a window's upper end, is therefore no sign that it's stable. Only bare C atoms and chains become graphite, so any other fragments can jam the face, and delay that by over 100 K. Near or below the simulated amounts of C* and N*, DFT's layers rebuild the face or react, so their saturation is unsure, and a real face may go on reacting.", "rev-vdW-DF2": 373.0, "r²SCAN+rVV10": 398.0, "optB88-vdW": 373.0}, {"member": "TiCpCl3", "note": "The precursor's carbon has no sink in the model's main runs, so any that stays shuts the face, and limits the growth by assumption. A lack of deposition by the precursor alone, or a window's upper end, is therefore no sign that it's stable. In the other limit, if its carbon can also become graphite with no barrier, which may be too easy, the precursor alone first goes on depositing at 350 °C in rev-vdW-DF2. Only bare C atoms and chains become graphite, so any other fragments can jam the face, and delay that by over 100 K.", "rev-vdW-DF2": 498.0, "r²SCAN+rVV10": 573.0, "optB88-vdW": 548.0}], "agreement": {"margin": 25.0, "all methods": {"on_each_member's_sign": {"agree": 8, "disagree": 0}, "on_each_pair's_order": {"agree": 18, "disagree": 0, "too_close_to_tell": 10}}, "r²SCAN+rVV10 against rev-vdW-DF2": {"on_each_member's_sign": {"agree": 8, "disagree": 0}, "on_each_pair's_order": {"agree": 19, "disagree": 0, "too_close_to_tell": 9}, "mean_difference": 18.8, "mean_absolute_difference_as_percent_of_the_mean_size": 5.1, "mean_absolute_difference_in_changes_between_members_as_percent_of_their_mean_size": 40.0}, "optB88-vdW against rev-vdW-DF2": {"on_each_member's_sign": {"agree": 8, "disagree": 0}, "on_each_pair's_order": {"agree": 18, "disagree": 0, "too_close_to_tell": 10}, "mean_difference": 15.6, "mean_absolute_difference_as_percent_of_the_mean_size": 4.2, "mean_absolute_difference_in_changes_between_members_as_percent_of_their_mean_size": 30.7}}}, {"quantity": "the lowest temperature at which the precursor by itself goes on depositing if its carbon can also become graphite with no barrier, in K", "methods_and_checks": ["Our own mean-field simulations of thermal ALD on one face of the film, every 25 °C from 50 to 650 °C, with rate constants from plane-wave DFT: rev-vdW-DF2's structures and vibrations, and each functional's single points. Doses are 10 Pa of the precursor for 2 s and 100 Pa of each co-reactant for 10 s. optB88-vdW is close kin to rev-vdW-DF2, and RPBE has no dispersion, which can give a molecule a false barrier to landing. The model has only the film's own surface and buries free carbon only where a quantity says so, so it can miss the decomposition that ends a real window. It assumes that by-products never return, so that an uphill cycle can run, that a dose of Si or B limits itself, and that just one layer of a compound film can react in a cycle, and mixes freely. It also assumes that H and a co-reactant's own species don't crowd the precursor's, though in DFT's layers they do. Many windows rest on that, so a note gives rev-vdW-DF2's value with shared crowding where it differs. Each cycle has its own list of steps, whose choice can change a carbon-bearing precursor's growth hundreds of times, and decide whether there is any. A full layer can jam, since a step's products need their whole size in it, which can give a false lack of growth. Growth can be very sensitive to those sizes: making one residue 7% smaller cut one cycle's a hundredfold, and giving fragments that differ only in H their own sizes, in place of one, moved some onsets by over 200 K, in several functionals alike. Growth counts as the film's where it's near its composition, the precursor doesn't go on depositing with its residues, and no one foreign solid stays favoured, with over one atom a nm² of its foreign elements on the face, through all the doses (in unlimited growth, the precursor's) of the last cycle, or of most of the last ones where they swing. One usually is after some dose, so a real film may be impure. Growth doesn't count as self-limited where a longer dose of the precursor, or of a co-reactant with Al or Zn, was found to raise the deposit steeply, to several layers. All four functionals put every checked deposition from a halide, a carbonyl or RuO4 too far uphill, by about half of its enthalpy's mean size, so a lack of growth, or etching, may be false even where they agree. This model missed our pass mark against published processes (70% of each outcome right, and temperatures within 50 K, better than guessing their median and 75% in order). So did an earlier version, whose cases guided its changes. It ran at its own doses, on flat faces, and is fitted to no case, but wasn't built blind to any. Growth counted, self-limited or not, at any temperature that the paper tried, unless one foreign solid stayed favoured. The figures are rev-vdW-DF2's. Its new cases are too few for a pass. Of 6 processes that grew the metal, it grew it in 3, but all of those are just old cases with one more dose. In 6 that grew an oxide or a nitride, it grew no metal, but nothing else either. For 7 precursors, its temperatures of decomposition were a mean 219 K from the published ones (42% of the absolute temperature; +162 K with its sign), or 120 K (23%; +40 K) if their carbon can become graphite, against 85 K for guessing their median. Many of the published ones are only upper bounds, and one is disputed. On the old cases, which are no test of the changes, it grew the metal in 19 of the 24 that did (RPBE in 4, and rev-vdW-DF2 in 2 if every adsorbate crowds every other), and wrongly in 3 of the 11 that didn't. It was off by 78 K (16%; +58 K) in 18 lowest reported temperatures of growth, against 47 K for guessing, and by 267 K (50%; +255 K) in 8 of decomposition, or 126 K (24%; +37 K) with graphite, against 86 K. Temperatures outside 50 to 650 °C count as those ends, and without graphite 9 of the 15 precursors didn't decompose below 650 °C. Most of the processes that grew the metal burn the ligands of Ru, Rh or Ir, and none confirms the model's growth from a chloride, or of a silicide or an aluminide. The model also missed our pass mark on published processes for Co, Cu, Ni, Pt, W and four nitrides, with no silicide or aluminide among them. They were listed beforehand, but the model was then changed after runs on closely related cycles, and a few weren't calculated. In rev-vdW-DF2 it grew the metal in 13 of 15 that did (7 if every adsorbate crowds every other, and 4 in RPBE), though two of those were only a Cu precursor's own decomposition. The count stayed at 13 until more of nitrogen's steps were added, which made it 14, but that came after these results had been seen, so the gain is no test. It grew the metal in just 2 of 12 more that had been set aside as poorer tests. It grew a conducting nitride in 2 of 10 that did, and only from 450 °C. Of 28 that gave an oxide, another nitride or nothing, it wrongly grew the conductor in 11 (4 with that crowding), and nothing in 14. With O₂ or O₃ as the only co-reactant, all 12 processes of Co, Cu, Ni and W really gave oxides, but it gave the metal in 7. It was off by a mean 122 K (23% of the absolute temperature; +89 K with its sign) in 11 lowest reported temperatures of growth, most of all on the nitrides, against 79 K for guessing their median. In 11 temperatures of decomposition, many only bounds and none on Cu or Ni, it was off by 264 K (51%; +264 K), or 135 K (26%; +84 K) with graphite, against 66 K. Those figures count as 650 °C the 2 that didn't grow below that, and the 7 that didn't decompose (1 with graphite)."], "members": [{"member": "Ti(C6H6)2", "note": "No temperature can be given in RPBE. The precursor's carbon has no sink in the model's main runs, so any that stays shuts the face, and limits the growth by assumption. A lack of deposition by the precursor alone, or a window's upper end, is therefore no sign that it's stable. Only bare C atoms and chains become graphite, so any other fragments can jam the face, and delay that by over 100 K."}, {"member": "Ti(CH3)2Cp2", "note": "No temperature can be given in RPBE. The precursor's carbon has no sink in the model's main runs, so any that stays shuts the face, and limits the growth by assumption. A lack of deposition by the precursor alone, or a window's upper end, is therefore no sign that it's stable. In the other limit, if its carbon can also become graphite with no barrier, which may be too easy, the precursor alone first goes on depositing at 400 °C in rev-vdW-DF2. Only bare C atoms and chains become graphite, so any other fragments can jam the face, and delay that by over 100 K.", "rev-vdW-DF2": 673.0}, {"member": "Ti(CH3)Cl3", "note": "Any metal from the precursor by itself grows at this compound face's rates, though it would soon cover the face, so such growth may be false. The precursor's carbon has no sink in the model's main runs, so any that stays shuts the face, and limits the growth by assumption. A lack of deposition by the precursor alone, or a window's upper end, is therefore no sign that it's stable. In the other limit, if its carbon can also become graphite with no barrier, which may be too easy, the precursor alone first goes on depositing at 125 °C in rev-vdW-DF2. Only bare C atoms and chains become graphite, so any other fragments can jam the face, and delay that by over 100 K. TiCl3 leaves as fast as its vapour pressure in the model allows at 200 to 225 °C in r²SCAN+rVV10; 225 °C in optB88-vdW. That rate is an upper bound, and the pressure can be several powers of ten off, so any etching, onset or end of growth there is unsure. Near or below the simulated amounts of C*, DFT's layers rebuild the face or react, so their saturation is unsure, and a real face may go on reacting.", "rev-vdW-DF2": 398.0, "optB88-vdW": 398.0, "RPBE": 423.0}, {"member": "Ti(CH3CH(CH3)O)4", "note": "No temperature can be given in rev-vdW-DF2, r²SCAN+rVV10, optB88-vdW and RPBE. The precursor's carbon has no sink in the model's main runs, so any that stays shuts the face, and limits the growth by assumption. A lack of deposition by the precursor alone, or a window's upper end, is therefore no sign that it's stable. In the other limit, if its carbon can also become graphite with no barrier, which may be too easy, the precursor alone still stops up to 650 °C in rev-vdW-DF2. Other residues, or fragments that don't reach bare C, can still shut the face, so that is no sign of stability either. Near or below the simulated amounts of O*, DFT's layers rebuild the face or react, so their saturation is unsure, and a real face may go on reacting."}, {"member": "Ti(N(CH3)2)2Cl2", "note": "No temperature can be given in RPBE. Any metal from the precursor by itself grows at this compound face's rates, though it would soon cover the face, so such growth may be false. The precursor's carbon has no sink in the model's main runs, so any that stays shuts the face, and limits the growth by assumption. A lack of deposition by the precursor alone, or a window's upper end, is therefore no sign that it's stable. In the other limit, if its carbon can also become graphite with no barrier, which may be too easy, the precursor alone first goes on depositing at 300 °C in rev-vdW-DF2. Only bare C atoms and chains become graphite, so any other fragments can jam the face, and delay that by over 100 K. Near or below the simulated amounts of C* and N*, DFT's layers rebuild the face or react, so their saturation is unsure, and a real face may go on reacting.", "rev-vdW-DF2": 573.0, "optB88-vdW": 573.0}, {"member": "Ti(N(CH3)2)3Cp", "note": "No temperature can be given in rev-vdW-DF2, r²SCAN+rVV10, optB88-vdW and RPBE. The precursor's carbon has no sink in the model's main runs, so any that stays shuts the face, and limits the growth by assumption. A lack of deposition by the precursor alone, or a window's upper end, is therefore no sign that it's stable. In the other limit, if its carbon can also become graphite with no barrier, which may be too easy, the precursor alone still stops up to 650 °C in rev-vdW-DF2. Other residues, or fragments that don't reach bare C, can still shut the face, so that is no sign of stability either."}, {"member": "Ti(N(CH3)2)4", "note": "No temperature can be given in r²SCAN+rVV10 and RPBE. With shared crowding, none. The precursor's carbon has no sink in the model's main runs, so any that stays shuts the face, and limits the growth by assumption. A lack of deposition by the precursor alone, or a window's upper end, is therefore no sign that it's stable. Only bare C atoms and chains become graphite, so any other fragments can jam the face, and delay that by over 100 K. Near or below the simulated amounts of C* and N*, DFT's layers rebuild the face or react, so their saturation is unsure, and a real face may go on reacting."}, {"member": "TiCpCl3", "note": "No temperature can be given in RPBE. The precursor's carbon has no sink in the model's main runs, so any that stays shuts the face, and limits the growth by assumption. A lack of deposition by the precursor alone, or a window's upper end, is therefore no sign that it's stable. In the other limit, if its carbon can also become graphite with no barrier, which may be too easy, the precursor alone first goes on depositing at 350 °C in rev-vdW-DF2. Only bare C atoms and chains become graphite, so any other fragments can jam the face, and delay that by over 100 K."}]}, {"quantity": "the width of the film's window of self-limited growth up to 400 °C, in K (25 for each temperature in it)", "methods_and_checks": ["Our own mean-field simulations of thermal ALD on one face of the film, every 25 °C from 50 to 650 °C, with rate constants from plane-wave DFT: rev-vdW-DF2's structures and vibrations, and each functional's single points. Doses are 10 Pa of the precursor for 2 s and 100 Pa of each co-reactant for 10 s. optB88-vdW is close kin to rev-vdW-DF2, and RPBE has no dispersion, which can give a molecule a false barrier to landing. The model has only the film's own surface and buries free carbon only where a quantity says so, so it can miss the decomposition that ends a real window. It assumes that by-products never return, so that an uphill cycle can run, that a dose of Si or B limits itself, and that just one layer of a compound film can react in a cycle, and mixes freely. It also assumes that H and a co-reactant's own species don't crowd the precursor's, though in DFT's layers they do. Many windows rest on that, so a note gives rev-vdW-DF2's value with shared crowding where it differs. Each cycle has its own list of steps, whose choice can change a carbon-bearing precursor's growth hundreds of times, and decide whether there is any. A full layer can jam, since a step's products need their whole size in it, which can give a false lack of growth. Growth can be very sensitive to those sizes: making one residue 7% smaller cut one cycle's a hundredfold, and giving fragments that differ only in H their own sizes, in place of one, moved some onsets by over 200 K, in several functionals alike. Growth counts as the film's where it's near its composition, the precursor doesn't go on depositing with its residues, and no one foreign solid stays favoured, with over one atom a nm² of its foreign elements on the face, through all the doses (in unlimited growth, the precursor's) of the last cycle, or of most of the last ones where they swing. One usually is after some dose, so a real film may be impure. Growth doesn't count as self-limited where a longer dose of the precursor, or of a co-reactant with Al or Zn, was found to raise the deposit steeply, to several layers. All four functionals put every checked deposition from a halide, a carbonyl or RuO4 too far uphill, by about half of its enthalpy's mean size, so a lack of growth, or etching, may be false even where they agree. This model missed our pass mark against published processes (70% of each outcome right, and temperatures within 50 K, better than guessing their median and 75% in order). So did an earlier version, whose cases guided its changes. It ran at its own doses, on flat faces, and is fitted to no case, but wasn't built blind to any. Growth counted, self-limited or not, at any temperature that the paper tried, unless one foreign solid stayed favoured. The figures are rev-vdW-DF2's. Its new cases are too few for a pass. Of 6 processes that grew the metal, it grew it in 3, but all of those are just old cases with one more dose. In 6 that grew an oxide or a nitride, it grew no metal, but nothing else either. For 7 precursors, its temperatures of decomposition were a mean 219 K from the published ones (42% of the absolute temperature; +162 K with its sign), or 120 K (23%; +40 K) if their carbon can become graphite, against 85 K for guessing their median. Many of the published ones are only upper bounds, and one is disputed. On the old cases, which are no test of the changes, it grew the metal in 19 of the 24 that did (RPBE in 4, and rev-vdW-DF2 in 2 if every adsorbate crowds every other), and wrongly in 3 of the 11 that didn't. It was off by 78 K (16%; +58 K) in 18 lowest reported temperatures of growth, against 47 K for guessing, and by 267 K (50%; +255 K) in 8 of decomposition, or 126 K (24%; +37 K) with graphite, against 86 K. Temperatures outside 50 to 650 °C count as those ends, and without graphite 9 of the 15 precursors didn't decompose below 650 °C. Most of the processes that grew the metal burn the ligands of Ru, Rh or Ir, and none confirms the model's growth from a chloride, or of a silicide or an aluminide. The model also missed our pass mark on published processes for Co, Cu, Ni, Pt, W and four nitrides, with no silicide or aluminide among them. They were listed beforehand, but the model was then changed after runs on closely related cycles, and a few weren't calculated. In rev-vdW-DF2 it grew the metal in 13 of 15 that did (7 if every adsorbate crowds every other, and 4 in RPBE), though two of those were only a Cu precursor's own decomposition. The count stayed at 13 until more of nitrogen's steps were added, which made it 14, but that came after these results had been seen, so the gain is no test. It grew the metal in just 2 of 12 more that had been set aside as poorer tests. It grew a conducting nitride in 2 of 10 that did, and only from 450 °C. Of 28 that gave an oxide, another nitride or nothing, it wrongly grew the conductor in 11 (4 with that crowding), and nothing in 14. With O₂ or O₃ as the only co-reactant, all 12 processes of Co, Cu, Ni and W really gave oxides, but it gave the metal in 7. It was off by a mean 122 K (23% of the absolute temperature; +89 K with its sign) in 11 lowest reported temperatures of growth, most of all on the nitrides, against 79 K for guessing their median. In 11 temperatures of decomposition, many only bounds and none on Cu or Ni, it was off by 264 K (51%; +264 K), or 135 K (26%; +84 K) with graphite, against 66 K. Those figures count as 650 °C the 2 that didn't grow below that, and the 7 that didn't decompose (1 with graphite)."], "members": [{"member": "Ti(C6H6)2", "note": "The precursor's carbon has no sink in the model's main runs, so any that stays shuts the face, and limits the growth by assumption. A lack of deposition by the precursor alone, or a window's upper end, is therefore no sign that it's stable. Only bare C atoms and chains become graphite, so any other fragments can jam the face, and delay that by over 100 K. In rev-vdW-DF2 at 350 to 400 °C a dose converts or removes nearly all of the main solid in the one layer within reach, so with a deeper reach it might go on.", "rev-vdW-DF2": 0.0, "r²SCAN+rVV10": 0.0, "optB88-vdW": 0.0, "RPBE": 0.0}, {"member": "Ti(CH3)2Cp2", "note": "The precursor's carbon has no sink in the model's main runs, so any that stays shuts the face, and limits the growth by assumption. A lack of deposition by the precursor alone, or a window's upper end, is therefore no sign that it's stable. In the other limit, if its carbon can also become graphite with no barrier, which may be too easy, the precursor alone first goes on depositing at 400 °C in rev-vdW-DF2. Only bare C atoms and chains become graphite, so any other fragments can jam the face, and delay that by over 100 K. In rev-vdW-DF2 at 350 to 400 °C a dose converts or removes nearly all of the main solid in the one layer within reach, so with a deeper reach it might go on.", "rev-vdW-DF2": 0.0, "r²SCAN+rVV10": 0.0, "optB88-vdW": 0.0, "RPBE": 0.0}, {"member": "Ti(CH3)Cl3", "note": "Any metal from the precursor by itself grows at this compound face's rates, though it would soon cover the face, so such growth may be false. The precursor's carbon has no sink in the model's main runs, so any that stays shuts the face, and limits the growth by assumption. A lack of deposition by the precursor alone, or a window's upper end, is therefore no sign that it's stable. In the other limit, if its carbon can also become graphite with no barrier, which may be too easy, the precursor alone first goes on depositing at 125 °C in rev-vdW-DF2. Only bare C atoms and chains become graphite, so any other fragments can jam the face, and delay that by over 100 K. No calculated solid limits how fast AlHI2 can leave, so that volatility is assumed. TiCl3 leaves as fast as its vapour pressure in the model allows at 200 to 225 °C in r²SCAN+rVV10; 225 °C in optB88-vdW. That rate is an upper bound, and the pressure can be several powers of ten off, so any etching, onset or end of growth there is unsure. Up to 400 °C the film is etched as TiI4 (which is assumed to be as volatile as TiBr4) in only some functionals (275 to 400 °C in optB88-vdW; 325 to 400 °C in RPBE), so that may be their error. In rev-vdW-DF2 at 175 °C a dose converts or removes nearly all of the main solid in the one layer within reach, so with a deeper reach it might go on. Near or below the simulated amounts of C*, DFT's layers rebuild the face or react, so their saturation is unsure, and a real face may go on reacting.", "rev-vdW-DF2": 0.0, "r²SCAN+rVV10": 0.0, "optB88-vdW": 0.0, "RPBE": 0.0}, {"member": "Ti(CH3CH(CH3)O)4", "note": "The precursor's carbon has no sink in the model's main runs, so any that stays shuts the face, and limits the growth by assumption. A lack of deposition by the precursor alone, or a window's upper end, is therefore no sign that it's stable. In the other limit, if its carbon can also become graphite with no barrier, which may be too easy, the precursor alone still stops up to 650 °C in rev-vdW-DF2. Other residues, or fragments that don't reach bare C, can still shut the face, so that is no sign of stability either. In rev-vdW-DF2 at 350 to 400 °C a dose converts or removes nearly all of the main solid in the one layer within reach, so with a deeper reach it might go on. Near or below the simulated amounts of O*, DFT's layers rebuild the face or react, so their saturation is unsure, and a real face may go on reacting.", "rev-vdW-DF2": 0.0, "r²SCAN+rVV10": 0.0, "optB88-vdW": 0.0, "RPBE": 0.0}, {"member": "Ti(N(CH3)2)2Cl2", "note": "Any metal from the precursor by itself grows at this compound face's rates, though it would soon cover the face, so such growth may be false. The precursor's carbon has no sink in the model's main runs, so any that stays shuts the face, and limits the growth by assumption. A lack of deposition by the precursor alone, or a window's upper end, is therefore no sign that it's stable. In the other limit, if its carbon can also become graphite with no barrier, which may be too easy, the precursor alone first goes on depositing at 300 °C in rev-vdW-DF2. Only bare C atoms and chains become graphite, so any other fragments can jam the face, and delay that by over 100 K. In rev-vdW-DF2 at 350 to 400 °C a dose converts or removes nearly all of the main solid in the one layer within reach, so with a deeper reach it might go on. Near or below the simulated amounts of C* and N*, DFT's layers rebuild the face or react, so their saturation is unsure, and a real face may go on reacting.", "rev-vdW-DF2": 0.0, "r²SCAN+rVV10": 0.0, "optB88-vdW": 0.0, "RPBE": 0.0}, {"member": "Ti(N(CH3)2)3Cp", "note": "The precursor's carbon has no sink in the model's main runs, so any that stays shuts the face, and limits the growth by assumption. A lack of deposition by the precursor alone, or a window's upper end, is therefore no sign that it's stable. In the other limit, if its carbon can also become graphite with no barrier, which may be too easy, the precursor alone still stops up to 650 °C in rev-vdW-DF2. Other residues, or fragments that don't reach bare C, can still shut the face, so that is no sign of stability either. In rev-vdW-DF2 at 350 to 400 °C a dose converts or removes nearly all of the main solid in the one layer within reach, so with a deeper reach it might go on.", "rev-vdW-DF2": 0.0, "r²SCAN+rVV10": 0.0, "optB88-vdW": 0.0, "RPBE": 0.0}, {"member": "Ti(N(CH3)2)4", "note": "The precursor's carbon has no sink in the model's main runs, so any that stays shuts the face, and limits the growth by assumption. A lack of deposition by the precursor alone, or a window's upper end, is therefore no sign that it's stable. Only bare C atoms and chains become graphite, so any other fragments can jam the face, and delay that by over 100 K. In rev-vdW-DF2 at 350 to 400 °C a dose converts or removes nearly all of the main solid in the one layer within reach, so with a deeper reach it might go on. Near or below the simulated amounts of C* and N*, DFT's layers rebuild the face or react, so their saturation is unsure, and a real face may go on reacting.", "rev-vdW-DF2": 0.0, "r²SCAN+rVV10": 0.0, "optB88-vdW": 0.0, "RPBE": 0.0}, {"member": "TiBr4", "note": "TiBr3 leaves as fast as its vapour pressure in the model allows at 175 °C in rev-vdW-DF2; 200 to 275 °C in r²SCAN+rVV10; 200 to 250 °C in optB88-vdW. That rate is an upper bound, and the pressure can be several powers of ten off, so any etching, onset or end of growth there is unsure. In rev-vdW-DF2 at 300 to 400 °C a dose converts or removes nearly all of the main solid in the one layer within reach, so with a deeper reach it might go on.", "rev-vdW-DF2": 0.0, "r²SCAN+rVV10": 0.0, "optB88-vdW": 0.0, "RPBE": 0.0}, {"member": "TiCl4", "note": "TiCl3 leaves as fast as its vapour pressure in the model allows at 175 to 200 °C in rev-vdW-DF2; 200 to 275 °C in r²SCAN+rVV10; 225 to 300 °C in optB88-vdW. That rate is an upper bound, and the pressure can be several powers of ten off, so any etching, onset or end of growth there is unsure. In rev-vdW-DF2 at 300 to 400 °C a dose converts or removes nearly all of the main solid in the one layer within reach, so with a deeper reach it might go on.", "rev-vdW-DF2": 0.0, "r²SCAN+rVV10": 0.0, "optB88-vdW": 0.0, "RPBE": 0.0}, {"member": "TiCpCl3", "note": "The precursor's carbon has no sink in the model's main runs, so any that stays shuts the face, and limits the growth by assumption. A lack of deposition by the precursor alone, or a window's upper end, is therefore no sign that it's stable. In the other limit, if its carbon can also become graphite with no barrier, which may be too easy, the precursor alone first goes on depositing at 350 °C in rev-vdW-DF2. Only bare C atoms and chains become graphite, so any other fragments can jam the face, and delay that by over 100 K. In rev-vdW-DF2 at 350 to 400 °C a dose converts or removes nearly all of the main solid in the one layer within reach, so with a deeper reach it might go on.", "rev-vdW-DF2": 0.0, "r²SCAN+rVV10": 0.0, "optB88-vdW": 0.0, "RPBE": 0.0}, {"member": "TiF4", "note": "That rate is an upper bound, and the pressure can be several powers of ten off, so any etching, onset or end of growth there is unsure. In rev-vdW-DF2 at 200 and 325 to 400 °C a dose converts or removes nearly all of the main solid in the one layer within reach, so with a deeper reach it might go on.", "rev-vdW-DF2": 0.0, "r²SCAN+rVV10": 0.0, "optB88-vdW": 0.0, "RPBE": 0.0}, {"member": "TiI4", "note": "TiI3 (which is assumed to be as volatile as TiBr3) leaves as fast as its vapour pressure in the model allows at 200 to 275 °C in r²SCAN+rVV10; 200 to 225 °C in optB88-vdW. That rate is an upper bound, and the pressure can be several powers of ten off, so any etching, onset or end of growth there is unsure. In rev-vdW-DF2 at 275 to 400 °C a dose converts or removes nearly all of the main solid in the one layer within reach, so with a deeper reach it might go on.", "rev-vdW-DF2": 0.0, "r²SCAN+rVV10": 0.0, "optB88-vdW": 0.0, "RPBE": 0.0}], "agreement": {"margin": 25.0, "all methods but RPBE": {"on_each_member's_sign": {"agree": 0, "disagree": 0, "too_close_to_tell": 12}, "on_each_pair's_order": {"agree": 0, "disagree": 0, "too_close_to_tell": 66}}, "all methods": {"on_each_member's_sign": {"agree": 0, "disagree": 0, "too_close_to_tell": 12}, "on_each_pair's_order": {"agree": 0, "disagree": 0, "too_close_to_tell": 66}}, "r²SCAN+rVV10 against rev-vdW-DF2": {"on_each_member's_sign": {"agree": 0, "disagree": 0, "too_close_to_tell": 12}, "on_each_pair's_order": {"agree": 0, "disagree": 0, "too_close_to_tell": 66}, "mean_difference": 0.0, "mean_absolute_difference_as_percent_of_the_mean_size": null, "mean_absolute_difference_in_changes_between_members_as_percent_of_their_mean_size": null}, "optB88-vdW against rev-vdW-DF2": {"on_each_member's_sign": {"agree": 0, "disagree": 0, "too_close_to_tell": 12}, "on_each_pair's_order": {"agree": 0, "disagree": 0, "too_close_to_tell": 66}, "mean_difference": 0.0, "mean_absolute_difference_as_percent_of_the_mean_size": null, "mean_absolute_difference_in_changes_between_members_as_percent_of_their_mean_size": null}, "RPBE against rev-vdW-DF2": {"on_each_member's_sign": {"agree": 0, "disagree": 0, "too_close_to_tell": 12}, "on_each_pair's_order": {"agree": 0, "disagree": 0, "too_close_to_tell": 66}, "mean_difference": 0.0, "mean_absolute_difference_as_percent_of_the_mean_size": null, "mean_absolute_difference_in_changes_between_members_as_percent_of_their_mean_size": null}}}]}